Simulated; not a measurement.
{"material": "P6₃/mmc Pt₂Si₃(0001) on I4/mmm Ca₄Bi₂O(001)", "family": "metals on semiconductors and insulators", "design": {"substrate": "Ca4Bi2O", "film": "Pt2Si3", "fit": 1}, "method": "One abrupt interface between two stoichiometric slabs in vacuum, at 0 K, with the film strained to the substrate. Indices are on the axes of each space group's standard setting. Each crystal was relaxed beforehand in r²SCAN+rVV10 in VASP. The learned potential PET-MAD ranked its faces and endings, and with D3 chose the arrangement, and but for magnetic metals and some other magnets set the film's thinning and inner displacements and each slab's far face, which DFT holds as they are. r²SCAN+rVV10 in our DFT code (PAW, 480 eV, dipole correction) relaxed up to 6 Å on each side of the interface, and the same atoms of each slab alone, for up to three pairs of endings. The values are those of the pair with the highest work of separation less the cost of its two cuts, which is the potential's less what the bare slabs gain in DFT. Band edges are those of the unstrained bulk crystals in HSE06, plus any spin–orbit shift from r²SCAN in VASP, lined up by the atoms' potentials in each slab's middle, and followed to the interface along any field there.", "check_against_measurements": {"summary": "The barriers were compared with published measurements on 249 pairs, whatever face was measured and with a pair's two barriers related by its measured gap, and were 0.45 eV off for electrons and 0.53 for holes (root mean square), with the largest misses on wide gaps. Their differences between two substrates under one metal beat predicting none, though for electrons only narrowly without the gaps of over 5 eV, but those between two metals on one substrate didn't: they were 0.44 eV off against 0.38, though 70% of those measured at 0.2 eV or more had the right sign. The works were compared with those of 62 pairs, mostly from liquid drops on ceramics or glass and then raised by 28% (the median by which the solid metals' calculated surface energies exceed their liquids' measured surface tensions), and were 0.76 J/m² too high on average, most of all on nitrides, SiC and diamond, and their differences were worse than predicting none (1.04 against 0.54 J/m²). The dipole is unchecked. Where two metals' barriers were calculated to differ by 0.65 eV or more, the measured difference was typically a third of that, so a ranking of metals is the calculation's, and may not hold in real contacts. The 25 electron barriers that were calculated at 0.6 eV or less, with 1.5 eV or more for holes, were 0.5 eV too low on average. About a fifth of the library was added after this comparison: most of its magnets, ordered alloys and semimetals, every crystal of over 24 atoms, and those with Pr, Nd or a noble gas. Eleven electron barriers with those metals, seven of them Cr's, were then 0.77 eV off, or 0.43 without Cr on BN, which was 2.2 eV too low. Three more were stopped unfinished.", "properties": {"electron barrier": {"bar": "missed, with an error in a change of substrate of 0.63 eV, against a bar of 0.40 and 1.31 for predicting no change", "least_change_taken_as_resolved": "0.65 eV"}, "hole barrier": {"bar": "missed, with an error in a change of substrate of 0.80 eV, against a bar of 0.40 and 1.71 for predicting no change", "least_change_taken_as_resolved": "0.8 eV"}}, "failed": {"a barrier's change between two metals on one substrate": "an error of 0.44 eV, against a bar of 0.40 and 0.38 for predicting no change", "work of separation": "an error in a change of 1.04 J/m², against a bar of 0.45 and 0.54 for predicting no change"}}, "known_limit": "Against measurements of liquid metals on crystals with a gap, this method's works of separation did worse than predicting no change. They are those of ideal, clean faces, and can be many times the measured ones, above all on diamond, SiC and nitrides. Our DFT code often warns that a k-mesh, which is shifted off Γ, lacks the crystal's symmetry. For 107 bulk crystals with that warning, the HSE06 gaps were within 0.1 eV of VASP's. Its effect on the slabs is untested.", "warnings": ["Nothing tests how far the two crystals would react in time, or whether this interface could be grown. Other faces, endings or oxygen contents can give very different values."], "caution": "Some of these results are doubtful; see the notes after them.", "substrate": {"formula": "Ca4Bi2O", "space_group": "I4/mmm", "lattice_lengths_A": [4.722, 4.722, 16.466], "face": "(001)", "cells_in_the_ending": 1, "outer_planes_before_relaxing": "Ca, Bi at 0.4 Å, Ca₂O at 2.7 Å", "on_the_relaxed_bare_face": "each element's outermost atom lies at a depth of 0.0 Å for Ca, 0.2 Å for Bi and 2.5 Å for O", "hse06_gap_eV": 0.92, "r2scan_rvv10_gap_without_spin_orbit_coupling_eV": 1.15, "spin_orbit_coupling_included": true, "bare_ionisation_energy_eV": 3.52, "bare_electron_affinity_eV": 2.6}, "film": {"formula": "Pt2Si3", "space_group": "P6_3/mmc", "lattice_lengths_A": [3.903, 3.903, 12.003], "face": "(0001)", "cells_in_the_ending": 1, "outer_planes_before_relaxing": "Pt, Si at 0.9 Å, Si at 2.4 Å", "on_the_relaxed_bare_face": "each element's outermost atom lies at a depth of 0.0 Å for Pt and 0.6 Å for Si", "note": "The lattice lengths are the unstrained crystal's, and the bare levels the strained film's.", "bare_work_function_eV": 4.47}, "fit": "5 cells of Pt₂Si₃(0001) on 3 of Ca₄Bi₂O(001), with [1-100] along [1-10], in 66.9 Å² and 113 atoms; the film is strained by +2.7% and −1.2% in the plane and −0.4% along its normal", "values": {"electron_barrier_eV": 0.9, "hole_barrier_eV": 0.02, "work_of_separation_J_per_m2": 1.47, "shortest_distance_across_A": 2.87, "interface_dipole_eV": 0.97}, "standard_errors": {}, "definitions": {"electron_barrier_eV": "The substrate's conduction edge less the Fermi level.", "hole_barrier_eV": "The Fermi level less the substrate's valence edge.", "work_of_separation_J_per_m2": "The energy to part the interface into two relaxed slabs, with the film still strained.", "shortest_distance_across_A": "The shortest distance between an atom of the substrate and one of the film.", "interface_dipole_eV": "How far joining raises the film's levels against the substrate's, from where a common vacuum level puts them."}, "search": ["the learned potential PET-MAD, with D3's dispersion, relaxed 30 placings of 3 pairs of endings, and has a work of separation of 1.56 J/m² for this one", "Ca₄Bi₂O ends, before relaxing and in one cell of its face, in Ca, Bi at 0.4 Å, Ca₂O at 2.7 Å", "Pt₂Si₃ ends, before relaxing and in one cell of its face, in Pt, Si at 0.9 Å, Si at 2.4 Å"], "other_endings": ["in the same DFT with Pt₂Si₃ ending in Si, Pt at 0.9 Å, Si at 2.2 Å, which ranks 0.27 J/m² behind: electron barrier 1.24 eV, hole barrier −0.32 eV, dipole +0.66 eV and work of separation 1.15 J/m², with a bare work function of 4.50 eV for Pt₂Si₃ and Si–Bi nearest across (its joined cell's furthest atom, of Si, moved 1.37 Å; less sure, for charge in r²SCAN's own bands, a negative barrier, a rearranged joined cell and the start of a reaction or of mixing)", "in the same DFT with Pt₂Si₃ ending in Si, Pt at 1.4 Å, Si at 2.2 Å, which ranks 0.55 J/m² behind: electron barrier 1.00 eV, hole barrier −0.08 eV, dipole +0.67 eV and work of separation 0.93 J/m², with a bare work function of 4.27 eV for Pt₂Si₃ and Si–Ca nearest across (its joined cell's furthest atom, of Ca, moved 0.81 Å; less sure, for a negative barrier and the start of a reaction or of mixing)"], "bonding": "shortest distance across 2.87 Å (Pt–Bi, the film's atom first); contacts within 1.17 times their covalent radii and 0.7 Å of both atoms' shortest: Pt–Bi 7.5 per nm² at 2.87–3.20 Å, Pt–Ca 12.0 per nm² at 2.95–3.59 Å, Si–Ca 4.5 per nm² at 3.00–3.03 Å", "structure": {"cell_A": [[4.722, 4.722, 0.0], [-9.444, 4.722, 0.0], [0.0, 0.0, 48.0]], "symbols": "Ca Bi Ca Ca O Bi Ca Ca Bi Ca Ca O Bi Ca Ca Bi Ca Ca O Bi Ca Ca Bi Ca Ca O Bi Ca Ca Bi Ca Ca O Bi Ca Ca Bi Ca Ca O Bi Ca Ca Bi Ca Ca O Bi Ca Ca Bi Ca Ca O Bi Ca Ca Bi Ca Ca O Bi Ca Si Pt Si Si Pt Si Pt Si Si Pt Si Pt Si Si Pt Si Pt Si Si Pt Si Pt Si Si Pt Si Pt Si Si Pt Si Pt Si Si Pt Si Pt Si Si Pt Si Pt Si Si Pt Si Pt Si Si Pt", "substrate_atoms": 63, "positions_from_the_learned_potential_A": [[-4.72, 4.72, 7.1], [-2.37, 7.08, 7.24], [-2.36, 4.72, 9.63], [-4.72, 7.08, 9.63], [-4.72, 4.72, 9.56], [-2.36, 7.08, 11.95], [-4.72, 4.72, 12.32], [-2.36, 7.08, 15.17], [-4.72, 4.72, 15.55], [-4.72, 7.08, 17.86], [-2.36, 4.72, 17.86], [-2.36, 7.08, 17.86], [-4.72, 4.72, 20.18], [-2.36, 7.08, 20.55], [-4.72, 4.72, 23.41], [-2.36, 7.08, 23.78], [-2.34, 4.74, 26.03], [-4.72, 7.11, 26.04], [-4.7, 4.74, 26.02], [-2.32, 7.14, 28.3], [-4.68, 4.77, 28.67], [4.72, 4.72, 7.1], [2.36, 2.36, 7.24], [-7.09, 4.72, 9.63], [-0.0, 2.36, 9.63], [-4.72, 9.44, 9.56], [2.36, 2.36, 11.95], [0.0, 0.0, 12.32], [2.36, 2.36, 15.17], [0.0, 0.0, 15.55], [-0.0, 2.36, 17.86], [-7.08, 4.72, 17.86], [2.36, 2.36, 17.86], [0.0, 0.0, 20.18], [2.36, 2.36, 20.55], [0.0, 0.0, 23.41], [2.36, 2.36, 23.78], [-7.09, 4.72, 26.04], [-0.0, 2.34, 26.04], [4.7, 4.72, 25.87], [-7.09, 7.0, 28.4], [4.56, 4.68, 29.04], [-0.0, 4.72, 7.1], [-2.37, 2.36, 7.24], [2.36, 4.72, 9.63], [-0.0, 7.08, 9.63], [-0.0, 4.72, 9.56], [-2.36, 2.36, 11.95], [-0.0, 4.72, 12.32], [-2.36, 2.36, 15.17], [-0.0, 4.72, 15.55], [-0.0, 7.08, 17.86], [2.36, 4.72, 17.86], [-2.36, 2.36, 17.86], [-0.0, 4.72, 20.18], [-2.36, 2.36, 20.55], [-0.0, 4.72, 23.41], [-2.36, 2.36, 23.78], [2.35, 4.71, 26.04], [-4.73, 2.36, 26.04], [0.01, 4.69, 25.96], [-2.42, 2.37, 28.38], [-0.03, 4.63, 28.89], [-2.67, 6.04, 40.9], [-5.79, 2.92, 40.13], [-3.24, 8.3, 39.2], [-5.78, 2.93, 37.62], [-3.23, 8.31, 36.8], [-2.7, 6.24, 35.53], [-3.45, 8.73, 34.12], [-6.04, 3.35, 33.24], [-3.6, 8.61, 31.69], [-6.17, 3.21, 30.88], [3.94, 4.15, 40.9], [0.82, 1.03, 40.13], [-1.35, 1.69, 39.2], [0.83, 1.04, 37.62], [-1.34, 1.7, 36.8], [3.98, 4.34, 35.64], [-1.38, 2.24, 34.09], [0.88, 1.52, 33.43], [-0.96, 2.15, 31.66], [1.26, 1.54, 31.07], [-6.45, 5.1, 40.9], [-4.84, 6.7, 40.13], [2.42, 2.64, 39.2], [-4.84, 6.71, 37.62], [2.43, 2.64, 36.8], [-6.44, 5.25, 35.61], [2.25, 3.4, 34.08], [-5.11, 7.12, 33.38], [2.21, 3.69, 31.62], [-5.38, 7.07, 31.04], [-3.61, 2.27, 40.9], [-2.01, 3.87, 40.13], [-4.19, 4.53, 39.2], [-2.0, 3.87, 37.62], [-4.18, 4.53, 36.8], [-3.57, 2.49, 35.47], [-4.46, 4.95, 34.12], [-2.26, 4.32, 33.33], [-4.49, 4.86, 31.67], [-2.27, 4.01, 31.0], [0.16, 3.21, 40.9], [1.77, 4.81, 40.13], [-0.41, 5.47, 39.2], [1.77, 4.82, 37.62], [-0.4, 5.48, 36.8], [0.25, 3.41, 35.63], [-0.67, 5.96, 34.09], [1.56, 5.55, 33.33], [-0.73, 5.79, 31.63], [1.64, 5.91, 30.99]], "relaxed_positions_A": [[-4.72, 4.72, 7.1], [-2.37, 7.08, 7.24], [-2.36, 4.72, 9.63], [-4.72, 7.08, 9.63], [-4.72, 4.72, 9.56], [-2.36, 7.08, 11.95], [-4.72, 4.72, 12.32], [-2.36, 7.08, 15.17], [-4.72, 4.72, 15.55], [-4.72, 7.08, 17.86], [-2.36, 4.72, 17.86], [-2.36, 7.08, 17.86], [-4.72, 4.72, 20.18], [-2.36, 7.08, 20.55], [-4.72, 4.72, 23.41], [-2.36, 7.08, 23.78], [-2.34, 4.73, 26.04], [-4.72, 7.1, 26.06], [-4.7, 4.74, 26.02], [-2.33, 7.12, 28.31], [-4.68, 4.75, 28.69], [4.72, 4.72, 7.1], [2.36, 2.36, 7.24], [-7.09, 4.72, 9.63], [-0.0, 2.36, 9.63], [-4.72, 9.44, 9.56], [2.36, 2.36, 11.95], [0.0, 0.0, 12.32], [2.36, 2.36, 15.17], [0.0, 0.0, 15.55], [0.0, 2.36, 17.86], [-7.08, 4.72, 17.86], [2.36, 2.36, 17.86], [0.0, 0.0, 20.18], [2.36, 2.36, 20.55], [0.0, 0.0, 23.41], [2.36, 2.36, 23.78], [-7.1, 4.71, 26.04], [-0.01, 2.32, 26.04], [4.69, 4.72, 25.86], [-7.1, 6.98, 28.4], [4.48, 4.71, 29.09], [-0.0, 4.72, 7.1], [-2.37, 2.36, 7.24], [2.36, 4.72, 9.63], [-0.0, 7.08, 9.63], [-0.0, 4.72, 9.56], [-2.36, 2.36, 11.95], [0.0, 4.72, 12.32], [-2.36, 2.36, 15.17], [0.0, 4.72, 15.55], [0.0, 7.08, 17.86], [2.36, 4.72, 17.86], [-2.36, 2.36, 17.86], [0.0, 4.72, 20.18], [-2.36, 2.36, 20.55], [0.0, 4.72, 23.41], [-2.36, 2.36, 23.78], [2.34, 4.7, 26.04], [-4.73, 2.35, 26.04], [0.0, 4.69, 25.93], [-2.43, 2.36, 28.38], [-0.01, 4.56, 28.94], [-2.61, 6.12, 40.92], [-5.73, 3.0, 40.15], [-3.19, 8.38, 39.23], [-5.73, 3.0, 37.65], [-3.18, 8.39, 36.83], [-2.69, 6.32, 35.49], [-3.46, 8.8, 34.12], [-6.04, 3.34, 33.28], [-3.56, 8.67, 31.67], [-6.16, 3.17, 30.93], [4.0, 4.23, 40.92], [0.88, 1.11, 40.15], [-1.3, 1.77, 39.23], [0.88, 1.12, 37.65], [-1.29, 1.78, 36.83], [4.02, 4.4, 35.68], [-1.37, 2.28, 34.13], [0.89, 1.6, 33.42], [-0.98, 2.19, 31.68], [1.22, 1.6, 31.08], [-6.39, 5.17, 40.92], [-4.79, 6.78, 40.15], [2.48, 2.71, 39.23], [-4.78, 6.78, 37.65], [2.49, 2.72, 36.83], [-6.42, 5.31, 35.62], [2.3, 3.45, 34.12], [-5.05, 7.15, 33.38], [2.27, 3.68, 31.66], [-5.31, 7.06, 31.05], [-3.56, 2.34, 40.92], [-1.96, 3.94, 40.15], [-4.13, 4.6, 39.23], [-1.95, 3.95, 37.65], [-4.12, 4.61, 36.83], [-3.54, 2.55, 35.48], [-4.46, 4.96, 34.12], [-2.25, 4.35, 33.34], [-4.51, 4.83, 31.68], [-2.29, 4.05, 31.02], [0.22, 3.28, 40.92], [1.82, 4.89, 40.15], [-0.35, 5.55, 39.23], [1.83, 4.89, 37.65], [-0.35, 5.55, 36.83], [0.29, 3.47, 35.64], [-0.65, 5.94, 34.12], [1.6, 5.58, 33.34], [-0.69, 5.77, 31.63], [1.68, 5.88, 31.01]], "largest_force_eV_per_A": 0.021}, "notes_on_the_results": {"warnings": ["In the joined cell, through much of the slab of Pt₂Si₃, some distances between neighbours have changed by about 0.4 Å beyond any strain, so it may no longer have the structure that is named."]}, "run_times": ["structure search with the learned potential PET-MAD and D3 (113 atoms): 173 s on 16 vCPUs (AMD EPYC).", "r²SCAN+rVV10 potentials and edges of a bulk crystal in our DFT code (7 atoms): 9 s on 16 vCPUs (Intel Xeon).", "HSE06 band edges of a bulk crystal in our DFT code (7 atoms): 7 s on 16 vCPUs (AMD EPYC).", "r²SCAN+rVV10 relaxation of a slab in our DFT code, 7 runs (50 to 113 atoms): 53 to 1,130 s each on 16 vCPUs (AMD EPYC, Intel Xeon).", "r²SCAN+rVV10 single point of a slab in our DFT code, 7 runs (50 to 113 atoms): 37 to 481 s each on 16 vCPUs (AMD EPYC, Intel Xeon)."]}